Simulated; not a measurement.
{"material": "Pm-3m RuAl(110) on Pnma LaYO₃(100)", "family": "metals on semiconductors and insulators", "design": {"substrate": "LaYO3", "film": "RuAl", "fit": 1}, "method": "One abrupt interface between two stoichiometric slabs in vacuum, at 0 K, with the film strained to the substrate. Indices are on the axes of each space group's standard setting. Each crystal was relaxed beforehand in r²SCAN+rVV10 in VASP. The learned potential PET-MAD ranked its faces and endings, and with D3 chose the arrangement, and but for magnetic metals and some other magnets set the film's thinning and inner displacements and each slab's far face, which DFT holds as they are. r²SCAN+rVV10 in our DFT code (PAW, 480 eV, dipole correction) relaxed up to 6 Å on each side of the interface, and the same atoms of each slab alone, for up to three pairs of endings. The values are those of the pair with the highest work of separation less the cost of its two cuts, which is the potential's less what the bare slabs gain in DFT. Band edges are those of the unstrained bulk crystals in HSE06, plus any spin–orbit shift from r²SCAN in VASP, lined up by the atoms' potentials in each slab's middle, and followed to the interface along any field there.", "check_against_measurements": {"summary": "The barriers were compared with published measurements on 249 pairs, whatever face was measured and with a pair's two barriers related by its measured gap, and were 0.45 eV off for electrons and 0.53 for holes (root mean square), with the largest misses on wide gaps. Their differences between two substrates under one metal beat predicting none, though for electrons only narrowly without the gaps of over 5 eV, but those between two metals on one substrate didn't: they were 0.44 eV off against 0.38, though 70% of those measured at 0.2 eV or more had the right sign. The works were compared with those of 62 pairs, mostly from liquid drops on ceramics or glass and then raised by 28% (the median by which the solid metals' calculated surface energies exceed their liquids' measured surface tensions), and were 0.76 J/m² too high on average, most of all on nitrides, SiC and diamond, and their differences were worse than predicting none (1.04 against 0.54 J/m²). The dipole is unchecked. Where two metals' barriers were calculated to differ by 0.65 eV or more, the measured difference was typically a third of that, so a ranking of metals is the calculation's, and may not hold in real contacts. The 25 electron barriers that were calculated at 0.6 eV or less, with 1.5 eV or more for holes, were 0.5 eV too low on average. About a fifth of the library was added after this comparison: most of its magnets, ordered alloys and semimetals, every crystal of over 24 atoms, and those with Pr, Nd or a noble gas. Eleven electron barriers with those metals, seven of them Cr's, were then 0.77 eV off, or 0.43 without Cr on BN, which was 2.2 eV too low. Three more were stopped unfinished.", "properties": {"electron barrier": {"bar": "missed, with an error in a change of substrate of 0.63 eV, against a bar of 0.40 and 1.31 for predicting no change", "least_change_taken_as_resolved": "0.65 eV"}, "hole barrier": {"bar": "missed, with an error in a change of substrate of 0.80 eV, against a bar of 0.40 and 1.71 for predicting no change", "least_change_taken_as_resolved": "0.8 eV"}}, "failed": {"a barrier's change between two metals on one substrate": "an error of 0.44 eV, against a bar of 0.40 and 0.38 for predicting no change", "work of separation": "an error in a change of 1.04 J/m², against a bar of 0.45 and 0.54 for predicting no change"}}, "known_limit": "Against measurements of liquid metals on crystals with a gap, this method's works of separation did worse than predicting no change. They are those of ideal, clean faces, and can be many times the measured ones, above all on diamond, SiC and nitrides.", "warnings": ["Nothing tests how far the two crystals would react in time, or whether this interface could be grown. Other faces, endings or oxygen contents can give very different values."], "substrate": {"formula": "LaYO3", "space_group": "Pnma", "lattice_lengths_A": [6.075, 8.487, 5.868], "face": "(100)", "cells_in_the_ending": 1, "outer_planes_before_relaxing": "O₂, LaO at 0.8 Å, Y₂ at 1.2 Å, LaO at 1.5 Å", "on_the_relaxed_bare_face": "each element's outermost atom lies at a depth of 0.0 Å for O, 0.6 Å for La and 0.8 Å for Y", "hse06_gap_eV": 6.36, "r2scan_rvv10_gap_without_spin_orbit_coupling_eV": 4.99, "spin_orbit_coupling_included": true, "bare_ionisation_energy_eV": 6.52, "bare_electron_affinity_eV": 0.17}, "film": {"formula": "RuAl", "space_group": "Pm-3m", "lattice_lengths_A": [2.979, 2.979, 2.979], "face": "(110)", "cells_in_the_ending": 1, "outer_planes_before_relaxing": "RuAl, RuAl at 2.1 Å", "on_the_relaxed_bare_face": "each element's outermost atom lies at a depth of 0.0 Å for Ru and 0.0 Å for Al", "note": "The lattice lengths are the unstrained crystal's, and the bare levels the strained film's.", "bare_work_function_eV": 4.82}, "fit": "4 cells of RuAl(110) on 1 of LaYO₃(100), with [001] along [001], in 49.8 Å² and 108 atoms; the film is strained by +0.7% and −1.5% in the plane and +0.6% along its normal", "values": {"electron_barrier_eV": 2.49, "hole_barrier_eV": 3.87, "work_of_separation_J_per_m2": 1.61, "shortest_distance_across_A": 1.91, "interface_dipole_eV": 2.16}, "standard_errors": {}, "definitions": {"electron_barrier_eV": "The substrate's conduction edge less the Fermi level.", "hole_barrier_eV": "The Fermi level less the substrate's valence edge.", "work_of_separation_J_per_m2": "The energy to part the interface into two relaxed slabs, with the film still strained.", "shortest_distance_across_A": "The shortest distance between an atom of the substrate and one of the film.", "interface_dipole_eV": "How far joining raises the film's levels against the substrate's, from where a common vacuum level puts them."}, "search": ["the learned potential PET-MAD, with D3's dispersion, relaxed 32 placings, and has a work of separation of 1.87 J/m² for this one", "LaYO₃ ends, before relaxing and in one cell of its face, in O₂, LaO at 0.8 Å, Y₂ at 1.2 Å, LaO at 1.5 Å", "RuAl ends, before relaxing and in one cell of its face, in RuAl, RuAl at 2.1 Å"], "other_endings": [], "bonding": "shortest distance across 1.91 Å (Al–O, the film's atom first); contacts within 1.17 times their covalent radii and 0.7 Å of both atoms' shortest: Al–O 4.0 per nm² at 1.91 Å, Ru–O 4.0 per nm² at 2.29–2.47 Å, Al–Y 4.0 per nm² at 2.97 Å, Ru–La 4.0 per nm² at 3.07–3.15 Å", "structure": {"cell_A": [[5.868, 0.0, 0.0], [0.0, 8.487, 0.0], [0.0, 0.0, 43.2]], "symbols": "O O O La Y Y La O O O O O O La Y Y La O O O O O O La Y Y La O O O O O O La Y Y La O O O O O O La Y Y La O O O O O O La Y Y La O O O Ru Al Ru Al Ru Al Ru Al Ru Al Ru Al Ru Al Ru Al Ru Al Ru Al Ru Al Ru Al Ru Al Ru Al Ru Al Ru Al Ru Al Ru Al Ru Al Ru Al Ru Al Ru Al Ru Al Ru Al", "substrate_atoms": 60, "positions_from_the_learned_potential_A": [[5.12, 4.11, 7.0], [5.12, 0.13, 6.99], [2.28, 2.12, 7.46], [5.82, 6.36, 7.65], [3.1, 0.1, 7.86], [3.1, 4.14, 7.86], [0.06, 2.12, 7.95], [3.57, 6.36, 8.07], [1.27, 4.88, 9.02], [1.27, 7.86, 9.02], [4.01, 3.69, 9.73], [4.01, 0.55, 9.73], [0.77, 2.12, 10.41], [2.8, 6.37, 10.49], [0.03, 0.01, 10.81], [0.03, 4.23, 10.81], [3.02, 2.12, 11.17], [5.15, 6.37, 11.11], [1.81, 4.83, 12.01], [1.81, 7.9, 12.01], [4.74, 3.66, 12.7], [4.74, 0.59, 12.7], [2.17, 2.12, 13.51], [0.09, 6.37, 13.57], [2.93, 0.0, 13.87], [2.93, 4.24, 13.87], [5.77, 2.12, 14.18], [3.7, 6.37, 14.24], [1.13, 4.83, 15.05], [1.13, 7.9, 15.05], [4.06, 3.66, 15.73], [4.06, 0.59, 15.73], [0.76, 2.12, 16.55], [2.84, 6.37, 16.61], [0.0, 0.0, 16.91], [0.0, 4.24, 16.91], [3.03, 2.12, 17.21], [5.1, 6.37, 17.27], [1.81, 4.83, 18.09], [1.81, 7.9, 18.09], [4.74, 3.66, 18.77], [4.74, 0.59, 18.77], [2.22, 2.12, 19.65], [0.11, 6.36, 19.66], [2.95, 8.47, 19.93], [2.95, 4.26, 19.93], [5.77, 2.12, 20.23], [3.72, 6.36, 20.32], [1.17, 4.86, 21.19], [1.17, 7.87, 21.19], [4.14, 3.7, 21.77], [4.13, 0.53, 21.77], [0.67, 2.12, 22.48], [2.85, 6.36, 22.68], [0.01, 8.47, 23.01], [0.01, 4.26, 23.01], [2.93, 2.12, 23.06], [5.08, 6.36, 23.29], [2.07, 4.47, 24.05], [2.05, 8.25, 24.06], [4.6, 4.22, 36.21], [0.2, 6.34, 36.18], [4.6, 6.34, 34.09], [0.19, 4.22, 34.12], [4.59, 4.22, 32.02], [0.19, 6.34, 32.0], [4.6, 6.34, 29.89], [0.2, 4.22, 29.9], [4.56, 4.24, 27.83], [0.2, 6.34, 27.76], [4.72, 6.35, 25.47], [0.16, 4.23, 25.93], [4.6, 8.46, 36.21], [0.2, 2.1, 36.18], [4.6, 2.09, 34.09], [0.19, 8.46, 34.12], [4.59, 8.46, 32.02], [0.19, 2.1, 32.0], [4.59, 2.1, 29.9], [0.2, 8.46, 29.9], [4.56, 8.44, 27.83], [0.18, 2.1, 27.84], [4.61, 2.1, 25.67], [0.16, 8.45, 25.93], [1.66, 4.22, 36.21], [3.13, 6.34, 36.18], [1.66, 6.34, 34.09], [3.13, 4.22, 34.12], [1.66, 4.22, 32.02], [3.13, 6.34, 32.0], [1.66, 6.34, 29.88], [3.12, 4.22, 29.93], [1.7, 4.23, 27.79], [3.15, 6.34, 27.71], [1.72, 6.34, 25.65], [3.14, 4.22, 25.62], [1.66, 8.46, 36.21], [3.13, 2.1, 36.18], [1.66, 2.09, 34.09], [3.13, 8.46, 34.12], [1.66, 8.46, 32.02], [3.13, 2.1, 32.0], [1.66, 2.1, 29.9], [3.12, 8.46, 29.93], [1.7, 8.45, 27.79], [3.14, 2.1, 27.79], [1.6, 2.1, 25.78], [3.15, 8.46, 25.62]], "relaxed_positions_A": [[5.12, 4.11, 7.0], [5.12, 0.13, 6.99], [2.28, 2.12, 7.46], [5.82, 6.36, 7.65], [3.1, 0.1, 7.86], [3.1, 4.14, 7.86], [0.06, 2.12, 7.95], [3.57, 6.36, 8.07], [1.27, 4.88, 9.02], [1.27, 7.86, 9.02], [4.01, 3.69, 9.73], [4.01, 0.55, 9.73], [0.77, 2.12, 10.41], [2.8, 6.37, 10.49], [0.03, 0.01, 10.81], [0.03, 4.23, 10.81], [3.02, 2.12, 11.17], [5.15, 6.37, 11.11], [1.81, 4.83, 12.01], [1.81, 7.9, 12.01], [4.74, 3.66, 12.7], [4.74, 0.59, 12.7], [2.17, 2.12, 13.51], [0.09, 6.37, 13.57], [2.93, 0.0, 13.87], [2.93, 4.24, 13.87], [5.77, 2.12, 14.18], [3.7, 6.37, 14.24], [1.13, 4.83, 15.05], [1.13, 7.9, 15.05], [4.06, 3.66, 15.73], [4.06, 0.59, 15.73], [0.76, 2.12, 16.55], [2.84, 6.37, 16.61], [0.0, 0.0, 16.91], [0.0, 4.24, 16.91], [3.03, 2.12, 17.21], [5.1, 6.37, 17.27], [1.81, 4.83, 18.09], [1.81, 7.9, 18.09], [4.74, 3.66, 18.77], [4.74, 0.59, 18.77], [2.22, 2.12, 19.63], [0.1, 6.36, 19.68], [2.95, 8.47, 19.94], [2.95, 4.26, 19.94], [5.78, 2.12, 20.24], [3.71, 6.36, 20.28], [1.17, 4.84, 21.18], [1.17, 7.88, 21.18], [4.14, 3.72, 21.78], [4.14, 0.52, 21.78], [0.68, 2.12, 22.48], [2.88, 6.36, 22.7], [0.03, 8.46, 23.01], [0.04, 4.26, 23.01], [2.93, 2.12, 23.06], [5.1, 6.36, 23.24], [2.07, 4.49, 24.09], [2.06, 8.23, 24.1], [4.58, 4.22, 36.26], [0.18, 6.35, 36.24], [4.58, 6.35, 34.15], [0.18, 4.22, 34.18], [4.58, 4.23, 32.07], [0.17, 6.35, 32.06], [4.58, 6.35, 29.93], [0.18, 4.23, 29.94], [4.54, 4.26, 27.89], [0.18, 6.35, 27.8], [4.68, 6.35, 25.5], [0.12, 4.24, 25.98], [4.58, 8.47, 36.26], [0.18, 2.1, 36.24], [4.58, 2.1, 34.15], [0.18, 8.47, 34.18], [4.58, 8.47, 32.07], [0.17, 2.1, 32.06], [4.57, 2.1, 29.96], [0.18, 8.47, 29.94], [4.54, 8.44, 27.89], [0.16, 2.11, 27.9], [4.62, 2.11, 25.72], [0.12, 8.45, 25.98], [1.64, 4.22, 36.26], [3.11, 6.35, 36.24], [1.64, 6.35, 34.15], [3.11, 4.22, 34.18], [1.64, 4.23, 32.07], [3.11, 6.35, 32.06], [1.65, 6.35, 29.92], [3.1, 4.22, 29.98], [1.68, 4.24, 27.82], [3.13, 6.35, 27.75], [1.7, 6.35, 25.68], [3.14, 4.24, 25.65], [1.64, 8.47, 36.26], [3.11, 2.1, 36.24], [1.64, 2.1, 34.15], [3.11, 8.47, 34.18], [1.64, 8.47, 32.07], [3.11, 2.1, 32.06], [1.64, 2.1, 29.97], [3.1, 8.47, 29.98], [1.68, 8.46, 27.82], [3.13, 2.11, 27.85], [1.59, 2.11, 25.83], [3.14, 8.46, 25.66]], "largest_force_eV_per_A": 0.029}, "run_times": ["structure search with the learned potential PET-MAD and D3 (108 atoms): 222 s on 16 vCPUs (AMD EPYC).", "r²SCAN+rVV10 potentials and edges of a bulk crystal in our DFT code (20 atoms): 8 s on 16 vCPUs (AMD EPYC).", "HSE06 band edges of a bulk crystal in our DFT code (20 atoms): 29 s on 60 vCPUs (AMD EPYC).", "r²SCAN+rVV10 relaxation of a slab in our DFT code, 3 runs (48 to 108 atoms): 49 to 221 s each on 16 vCPUs (AMD EPYC, Intel Xeon).", "r²SCAN+rVV10 single point of a slab in our DFT code, 3 runs (48 to 108 atoms): 45 to 150 s each on 16 vCPUs (AMD EPYC, Intel Xeon)."]}